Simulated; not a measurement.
{"series": "The 180° wall on (10-10), the zigzag inversion boundary IDB*, in AlN alloyed with Mg and Ta in the ratio 2:1, in arrangement 1", "what_changes": "the share of its Al that is replaced", "about": "These values are gathered from the members' own records, and the series may have further members that aren't given here. A pair of members is compared in the methods that have both. The methods disagree on it if two put it in opposite orders, each by more than any stated margin, and it's otherwise too close to tell if one is within that margin. Signs are counted likewise. A percentage is null where the mean size is within the margin. Agreement between methods doesn't show that they're right.", "quantities": [{"quantity": "the wall's energy, in mJ/m²", "methods_and_checks": ["Plane-wave PAW DFT at 0 K in the DFT code. The structures are r²SCAN+rVV10's, and the other methods are single points on those, scaled to their own lattices. No directly measured wall energy was found to check these against."], "members": [{"member": "8.3%", "r²SCAN+rVV10": 238.0, "r²SCAN": 227.0, "PBEsol": 232.0, "LDA": 244.0, "HSE06": 229.0}, {"member": "16.7%", "r²SCAN+rVV10": 228.0, "r²SCAN": 218.0, "PBEsol": 221.0, "LDA": 231.0, "HSE06": 218.0}, {"member": "25.0%", "r²SCAN+rVV10": 188.0, "r²SCAN": 180.0, "PBEsol": 181.0, "LDA": 190.0, "HSE06": 178.0}, {"member": "33.3%", "note": "As those two cells relaxed, 1 of their 108 rows moved by over a third of a reversal, so the walls aren't all flat.", "r²SCAN+rVV10": 206.0, "r²SCAN": 197.0, "PBEsol": 196.0, "LDA": 206.0, "HSE06": 195.0}, {"member": "41.7%", "note": "As those two cells relaxed, 1 of their 108 rows moved by over a third of a reversal, so the walls aren't all flat.", "r²SCAN+rVV10": 183.0, "r²SCAN": 175.0, "PBEsol": 173.0, "LDA": 182.0, "HSE06": 172.0}], "agreement": {"margin": 10.0, "all methods": {"on_each_member's_sign": {"agree": 5, "disagree": 0}, "on_each_pair's_order": {"agree": 8, "disagree": 0, "too_close_to_tell": 2}}, "r²SCAN against r²SCAN+rVV10": {"on_each_member's_sign": {"agree": 5, "disagree": 0}, "on_each_pair's_order": {"agree": 8, "disagree": 0, "too_close_to_tell": 2}, "mean_difference": -9.2, "mean_absolute_difference_as_percent_of_the_mean_size": 4.4, "mean_absolute_difference_in_changes_between_members_as_percent_of_their_mean_size": 5.3}, "PBEsol against r²SCAN+rVV10": {"on_each_member's_sign": {"agree": 5, "disagree": 0}, "on_each_pair's_order": {"agree": 8, "disagree": 0, "too_close_to_tell": 2}, "mean_difference": -8.0, "mean_absolute_difference_as_percent_of_the_mean_size": 3.8, "mean_absolute_difference_in_changes_between_members_as_percent_of_their_mean_size": 7.3}, "LDA against r²SCAN+rVV10": {"on_each_member's_sign": {"agree": 5, "disagree": 0}, "on_each_pair's_order": {"agree": 8, "disagree": 0, "too_close_to_tell": 2}, "mean_difference": 2.0, "mean_absolute_difference_as_percent_of_the_mean_size": 1.2, "mean_absolute_difference_in_changes_between_members_as_percent_of_their_mean_size": 11.3}, "HSE06 against r²SCAN+rVV10": {"on_each_member's_sign": {"agree": 5, "disagree": 0}, "on_each_pair's_order": {"agree": 8, "disagree": 0, "too_close_to_tell": 2}, "mean_difference": -10.2, "mean_absolute_difference_as_percent_of_the_mean_size": 4.9, "mean_absolute_difference_in_changes_between_members_as_percent_of_their_mean_size": 3.3}}}, {"quantity": "the mean barrier to one step of the wall, in mJ/m²", "methods_and_checks": ["Plane-wave PAW DFT at 0 K in the DFT code. The structures are r²SCAN+rVV10's, and the other methods are single points on those, scaled to their own lattices. These barriers are for a periodic cell, and none has been checked against a measurement. In AlN eight defects' effects on one changed by 100% of their mean size, on average, in a cell of twice the area. The wall was held flat, so that all the rows of atoms in one plane reverse together. A wall that moves row by row meets lower barriers."], "members": [{"member": "8.3%", "r²SCAN+rVV10": 528.0, "r²SCAN": 528.0, "PBEsol": 485.0, "LDA": 508.0, "HSE06": 522.0}, {"member": "16.7%", "r²SCAN+rVV10": 374.0, "r²SCAN": 373.0, "PBEsol": 343.0, "LDA": 362.0, "HSE06": 367.0}, {"member": "25.0%", "r²SCAN+rVV10": 328.0, "r²SCAN": 329.0, "PBEsol": 295.0, "LDA": 308.0, "HSE06": 323.0}, {"member": "33.3%", "note": "As those two cells relaxed, 1 of their 108 rows moved by over a third of a reversal, so the walls aren't all flat.", "r²SCAN+rVV10": 317.0, "r²SCAN": 318.0, "PBEsol": 289.0, "LDA": 300.0, "HSE06": 310.0}, {"member": "41.7%", "note": "As those two cells relaxed, 1 of their 108 rows moved by over a third of a reversal, so the walls aren't all flat.", "r²SCAN+rVV10": 270.0, "r²SCAN": 272.0, "PBEsol": 248.0, "LDA": 258.0, "HSE06": 267.0}], "agreement": {"margin": 10.0, "all methods": {"on_each_member's_sign": {"agree": 5, "disagree": 0}, "on_each_pair's_order": {"agree": 9, "disagree": 0, "too_close_to_tell": 1}}, "r²SCAN against r²SCAN+rVV10": {"on_each_member's_sign": {"agree": 5, "disagree": 0}, "on_each_pair's_order": {"agree": 10, "disagree": 0}, "mean_difference": 0.6, "mean_absolute_difference_as_percent_of_the_mean_size": 0.3, "mean_absolute_difference_in_changes_between_members_as_percent_of_their_mean_size": 1.2}, "PBEsol against r²SCAN+rVV10": {"on_each_member's_sign": {"agree": 5, "disagree": 0}, "on_each_pair's_order": {"agree": 9, "disagree": 0, "too_close_to_tell": 1}, "mean_difference": -31.4, "mean_absolute_difference_as_percent_of_the_mean_size": 8.6, "mean_absolute_difference_in_changes_between_members_as_percent_of_their_mean_size": 8.2}, "LDA against r²SCAN+rVV10": {"on_each_member's_sign": {"agree": 5, "disagree": 0}, "on_each_pair's_order": {"agree": 9, "disagree": 0, "too_close_to_tell": 1}, "mean_difference": -16.2, "mean_absolute_difference_as_percent_of_the_mean_size": 4.5, "mean_absolute_difference_in_changes_between_members_as_percent_of_their_mean_size": 4.2}, "HSE06 against r²SCAN+rVV10": {"on_each_member's_sign": {"agree": 5, "disagree": 0}, "on_each_pair's_order": {"agree": 10, "disagree": 0}, "mean_difference": -5.6, "mean_absolute_difference_as_percent_of_the_mean_size": 1.5, "mean_absolute_difference_in_changes_between_members_as_percent_of_their_mean_size": 1.7}}}]}